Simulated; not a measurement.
{"property": "migration barrier, by several methods", "host": "Ge", "host_structure": "diamond-cubic", "defect": "interstitial Ta", "charge": 2, "unpaired_electrons": 3, "definition": "The highest point of the lowest path that was found on which the guest can travel without end in at least one direction, counted from the defect's lowest form (a form is a relaxed local minimum), at a fixed charge and spin. As for diffusion in equilibrium, the path needn't pass through that form, though a guest that starts there has to get out of it first. The guest may take a host atom's site while that atom stays beside it (within 3.3 Å for the lowest form, unless the path has a lower one, and about 4.7 Å on the way, or 0.3 Å more in the larger cell). It leaves out the energy to form the defect, and any trapping at others. That path is r²SCAN's, for travel in all three dimensions. A rough first look in r²SCAN tried the charges +2, +1 and 0. This one was taken as the lowest of those over part of the gap. It needn't be the stable one at a given Fermi level.", "in_every_method": "The structures are r²SCAN's, in fixed supercells on the host's r²SCAN lattice, and the other methods' values are at those. A method shares the doubts of those that it builds on. There is no zero-point, thermal or spin–orbit term, and the two functionals have no added dispersion term. The number of unpaired electrons is held. A charged cell has a uniform background, and no correction, which would nearly cancel in a barrier.", "check_against_measurements": "The measured barriers were of guests and vacancies, mostly in silicon, all under 2.1 eV, and none of a halogen. RPA+ and CCSD(T) came no nearer than r²SCAN. The search can miss a lower form or path, which no later method would mend, and a measured barrier can include trapping or be along a harder direction.", "methods": [{"method": "r²SCAN", "program": "dft", "how": "Plane-wave PAW DFT, on the host's r²SCAN lattice, with the supercell fixed and all atoms free. Forms were relaxed from many starts and joined by climbing-image elastic bands, in r²SCAN at 420 eV, in 64 sites with 2×2×2 k-points. The search then went on from its low forms and hops in 216 sites with one mean-value k-point. In all it took 66 relaxations and 20 bands in r²SCAN. r²SCAN's barrier is from single points on the deciding structures, at 520 eV with 2×2×2 k-points. Those runs were made earlier, and aren't among the times below.", "known_error": "It missed 20 measured barriers in covalent semiconductors by 0.11 eV on average (at worst 0.75 too low).", "barrier_eV": 1.34}, {"method": "HSE06", "program": "dft", "how": "r²SCAN's value, plus the change from r²SCAN to HSE06 in self-consistent single points, in 64 sites at 520 eV with 2×2×2 k-points.", "known_error": "It missed 20 measured barriers in covalent semiconductors by 0.14 eV on average (at worst 0.76 too low).", "barrier_eV": 1.42}, {"method": "RPA+ on r²SCAN's orbitals", "program": "dft", "how": "r²SCAN's value, plus the change from r²SCAN to exact exchange with random-phase correlation and a local short-range correction, evaluated once on r²SCAN's orbitals. That is for the whole cell of 64 sites at 500 eV, without the cores' correlation, at the one k-point (½, ½, 0).", "known_error": "It missed 19 measured barriers in covalent semiconductors by 0.11 eV on average (at worst 0.78 too low). Another k-point moved its change by up to 0.24 eV in a test with a small gap, and by 0.03 or less in four others.", "barrier_eV": 1.43, "each_run_with_its_scf": ["27.4 minutes on 60 vCPUs, with 34 GiB", "26.6 minutes on 60 vCPUs, with 34 GiB"]}, {"method": "RPA+ on HSE06's orbitals", "program": "dft", "how": "HSE06's value, plus the change from HSE06 to exact exchange with random-phase correlation and a local short-range correction, evaluated once on HSE06's orbitals. That is for the whole cell of 64 sites at 500 eV, without the cores' correlation, at the one k-point (½, ½, 0).", "known_error": "It missed 20 measured barriers in covalent semiconductors by 0.11 eV on average (at worst 0.77 too low). Other k-points moved its change by up to 0.05 eV in five hops in Si and Ge.", "doubts": ["Some of these results are doubtful; see the notes after them."], "barrier_eV": 1.43, "each_run_with_its_scf": ["79.8 minutes on 60 vCPUs, with 49 GiB", "75.4 minutes on 60 vCPUs, with 49 GiB"], "notes_on_the_results": {"doubts": ["The program warned of gap_may_close, as given below."]}}, {"method": "CCSD(T) embedded in RPA+", "program": "dft", "how": "The value in RPA+ on HSE06's orbitals, plus the change when coupled cluster with singles, doubles and perturbative triples replaces it for a region around the defect, in the same cell and at the same k-point. It keeps about 8 to 11 virtual natural orbitals for each occupied one, with an MP2 correction for more. The rest of the crystal stays in RPA+.", "known_error": "It missed 20 measured barriers in covalent semiconductors by 0.11 eV on average (at worst 0.73 too low). A larger region or more virtual orbitals moved it by up to 0.03 eV in five simple closed-shell hops.", "why_null": "It wasn't run, since a region of whole shells, with all the nearest neighbours of the atoms that change, would have over about 33 occupied orbitals, the limit that was set for these machines' memory.", "barrier_eV": null}], "warnings_in_those_runs": {"gap_may_close": "In an SCF for embedding: The band gap may be spurious or overestimated because this calculation uses exact exchange with too few k-points."}, "structures": {"about": "r²SCAN's places in the smaller cell, in Å, of the atoms near the change, at the minimum and then at the saddle, where like atoms are paired by nearness. The saddle needn't lie beside the minimum, so the arrows needn't show a single hop, and an atom's periodic image may be nearer to the guest than the place that is shown.", "unit_cell_ang": [[5.675, 0.0, 0.0], [0.0, 5.675, 0.0], [0.0, 0.0, 5.675]], "supercell_ang": [[0.0, -11.35, 0.0], [-11.35, 0.0, 0.0], [0.0, 0.0, -11.35]], "atoms": ["Ta 0.00 0.00 0.00 → -0.71 0.71 -0.71", "Ge 0.00 2.90 0.00 → 0.03 3.06 0.03", "Ge 1.49 1.49 -1.49 → 1.65 1.45 -1.44", "Ge 0.00 0.00 -2.90 → 0.03 -0.02 -3.06", "Ge -1.49 1.49 1.49 → -1.44 1.45 1.65", "Ge -2.90 0.00 0.00 → -3.06 -0.02 0.03", "Ge -1.49 -1.50 -1.49 → -1.44 -1.64 -1.44", "Ge 1.49 -1.49 1.49 → 1.40 -1.39 1.40", "Ge 0.00 -2.91 0.00 → 0.03 -2.91 0.03", "Ge 2.90 0.00 0.00 → 2.91 -0.03 0.03", "Ge 0.00 0.00 2.91 → 0.03 -0.03 2.91"]}, "run_times": ["r²SCAN single point, in the DFT code, 2 runs (65 atoms): 61 to 66 s each on 16 vCPUs (AMD EPYC).", "HSE06 single point, in the DFT code, 2 runs (65 atoms): 512 to 563 s each on 16 vCPUs (AMD EPYC).", "RPA+ single point on r²SCAN's orbitals, in the DFT code, 2 runs (65 atoms): 1,598 to 1,644 s each on 60 vCPUs (AMD EPYC).", "RPA+ single point on HSE06's orbitals, in the DFT code, 2 runs (65 atoms): 4,523 to 4,786 s each on 60 vCPUs (Intel Xeon)."]}